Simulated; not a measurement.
{"material": "amorphous Ge₃₆Si₉Te₂₈.₆Se₂₆.₄", "family": "chalcogenide glasses", "design": {"Ge": 36, "As": 0, "Sb": 0, "Si": 9, "Ga": 0, "chalcogens": {"Te": 52, "Se": 48}}, "nominal_atomic_percent": {"Ge": 36, "Si": 9, "Te": 28.6, "Se": 26.4}, "method": "One small cell of this glass, which a learned potential quenched from the melt. r²SCAN-D3 in the DFT code relaxed the atoms without spin, in a cell whose volume the potential had set, and HSE06 was run on the result. A gap lies between a cell's highest filled and lowest empty levels at Γ. The gap without tail states leaves about four orbitals per hundred atoms out of each band. The formation energy is from the elements' crystals, with no correction. The quench is many orders of magnitude faster than any real melt's, and the glass has no hydrogen or pores, so a deposited film may be denser or lighter. This composition may crystallise or unmix when it is really melted. In tests r²SCAN-D3 lowered the potential's resting cells by 20 to 75 meV/atom, so the potential's structures are approximate.", "check_against_measurements": "None of these values has been checked against measurements.", "atoms_in_the_cell": {"Ge": 29, "Se": 21, "Si": 7, "Te": 23}, "shows_crystalline_order": false, "formation_energy_ev_per_atom": -0.069, "r2scan_gap_ev": 0.299, "r2scan_gap_without_tail_states_ev": 1.156, "hse06_gap_ev": 0.446, "hse06_gap_without_tail_states_ev": 1.506, "relaxation": {"converged": true, "steps": 29, "energy_change_ev": -1.45, "largest_force_left_ev_per_angstrom": 0.063}, "structure_from_the_learned_potential": {"cubic_cell_side_angstrom": 13.477, "positions_angstrom": {"Ge": [[1.708, 3.26, 0.189], [9.327, 6.782, 2.722], [9.131, 0.531, 2.169], [7.334, 11.035, 8.152], [11.814, 4.755, 10.964], [8.107, 12.661, 6.186], [9.238, 4.968, 6.361], [11.38, 7.144, 12.131], [5.064, 7.871, 12.207], [6.251, 2.8, 7.645], [0.17, 8.762, 2.179], [4.617, 10.42, 11.849], [4.607, 13.391, 1.025], [6.463, 8.678, 4.442], [11.912, 5.217, 8.415], [5.112, 1.951, 10.934], [1.625, 10.589, 1.259], [11.796, 9.671, 3.672], [0.819, 7.827, 6.225], [6.732, 13.432, 10.763], [12.587, 10.809, 10.242], [12.387, 12.723, 12.166], [3.926, 9.108, 4.048], [10.953, 10.863, 8.262], [3.384, 5.594, 8.492], [11.948, 7.738, 5.286], [4.294, 5.392, 12.452], [1.543, 7.606, 12.216], [0.956, 1.489, 2.008]], "Se": [[5.88, 12.977, 5.216], [6.081, 11.884, 13.138], [1.022, 1.633, 7.368], [9.064, 5.926, 0.478], [6.079, 8.127, 0.941], [4.174, 2.381, 8.744], [3.518, 11.035, 2.623], [6.096, 3.983, 11.719], [11.318, 13.333, 8.258], [9.05, 10.746, 9.788], [8.996, 1.314, 4.717], [0.122, 12.223, 5.477], [5.686, 3.157, 5.333], [13.186, 7.022, 0.453], [8.036, 10.356, 3.595], [9.614, 3.71, 11.151], [2.235, 10.683, 12.411], [3.449, 8.031, 9.273], [3.426, 10.125, 6.204], [10.868, 3.376, 7.348], [4.237, 6.353, 6.2]], "Si": [[9.701, 9.173, 2.558], [6.735, 1.402, 4.343], [4.37, 8.353, 7.247], [0.85, 0.898, 5.233], [0.001, 13.08, 7.595], [8.02, 7.851, 13.268], [10.591, 2.188, 12.499]], "Te": [[3.084, 1.162, 12.48], [12.756, 2.288, 3.878], [12.953, 1.914, 11.621], [11.369, 5.602, 3.815], [6.926, 8.593, 7.172], [10.392, 2.848, 1.44], [10.428, 7.33, 7.454], [0.837, 5.312, 7.167], [9.753, 13.296, 12.376], [1.332, 11.698, 9.205], [9.706, 9.737, 0.067], [3.681, 4.643, 1.375], [7.991, 0.987, 8.342], [2.883, 1.122, 3.788], [5.041, 11.704, 9.43], [1.926, 4.953, 11.284], [7.327, 7.636, 10.881], [1.832, 7.321, 3.697], [7.377, 4.979, 8.366], [6.629, 1.745, 1.827], [13.249, 12.549, 1.362], [7.157, 6.181, 3.965], [13.148, 8.154, 10.265]]}}, "structure_relaxed_by_dft": {"cubic_cell_side_angstrom": 13.477, "positions_angstrom": {"Ge": [[1.643, 3.689, 0.247], [9.687, 6.667, 2.748], [8.909, 0.772, 2.179], [7.326, 11.164, 7.936], [11.882, 4.796, 10.933], [8.142, 12.77, 5.957], [8.896, 5.257, 6.845], [11.429, 7.17, 12.099], [5.239, 7.94, 12.286], [6.111, 2.632, 7.813], [0.058, 8.666, 2.249], [4.635, 10.428, 11.987], [4.243, 0.279, 1.547], [6.612, 8.291, 4.58], [11.868, 5.158, 8.379], [5.136, 1.829, 11.254], [1.54, 10.483, 1.185], [11.9, 9.853, 3.879], [0.757, 7.888, 6.464], [6.759, 13.115, 11.156], [12.593, 10.834, 10.151], [12.571, 12.809, 11.859], [3.839, 8.999, 4.049], [11.131, 10.784, 8.046], [3.347, 5.411, 8.438], [12.018, 7.713, 5.272], [4.347, 5.529, 12.449], [1.594, 7.61, 12.429], [13.25, 1.626, 1.636]], "Se": [[5.894, 12.922, 4.928], [5.992, 11.869, 13.273], [1.29, 1.517, 7.034], [9.164, 5.852, 0.567], [6.201, 8.105, 1.063], [4.132, 2.165, 9.06], [3.513, 10.848, 2.487], [6.101, 4.028, 11.782], [11.599, 13.223, 7.653], [9.122, 10.932, 9.484], [8.742, 1.764, 4.579], [1.004, 12.075, 5.192], [5.3, 3.068, 5.599], [13.185, 6.851, 0.516], [8.15, 10.021, 3.846], [9.598, 3.848, 11.068], [2.263, 10.881, 12.365], [3.542, 7.825, 9.335], [3.614, 10.049, 6.213], [10.538, 3.552, 7.13], [4.143, 6.27, 6.129]], "Si": [[9.929, 9.082, 2.737], [6.471, 1.547, 4.36], [4.371, 8.188, 7.288], [1.041, 0.856, 4.856], [0.325, 12.918, 7.255], [8.177, 7.855, 13.44], [10.625, 2.187, 12.225]], "Te": [[2.983, 1.368, 12.792], [12.283, 1.614, 4.085], [12.976, 2.209, 11.29], [11.708, 5.524, 3.846], [6.917, 8.482, 7.315], [10.566, 2.77, 1.246], [10.452, 7.36, 7.513], [0.743, 5.244, 7.101], [9.91, 13.253, 12.25], [1.381, 11.43, 8.955], [9.829, 9.735, 0.294], [3.609, 5.28, 1.399], [7.906, 0.873, 8.289], [2.54, 1.929, 3.147], [5.076, 11.592, 9.544], [2.005, 5.06, 11.308], [7.526, 7.857, 11.029], [1.69, 7.278, 3.896], [6.98, 4.998, 8.641], [6.331, 2.14, 1.9], [12.95, 12.206, 1.057], [7.7, 5.789, 4.291], [13.292, 8.212, 10.397]]}}, "run_times": ["a learned potential's quench at 0.5 K/ps in LAMMPS, 4 melts to a run, 4 runs (399 to 401 atoms): 5,424 to 5,982 s each on 4 vCPUs (AMD EPYC).", "a learned potential's quench of 6 small cells in LAMMPS (80 atoms): 209 s on 4 vCPUs (AMD EPYC).", "r²SCAN-D3 relaxation, 6 runs (78 to 81 atoms): 91 to 453 s each on 16 vCPUs (AMD EPYC, Intel Xeon).", "r²SCAN-D3 single point, 6 runs (78 to 81 atoms): 9 to 19 s each on 16 vCPUs (AMD EPYC, Intel Xeon).", "HSE06 single point, 6 runs (78 to 81 atoms): 24 to 54 s each on 16 vCPUs (AMD EPYC, Intel Xeon)."]}